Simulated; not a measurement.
{"formula": "Rb2LiPS4", "space_group": "P-1", "property": "effective masses", "method": {"name": "r²SCAN+rVV10 without spin–orbit coupling or phonons, as the bare bands' conductivity masses, averaged over each edge's carriers at 300 K", "program": "The DFT code and BoltzTraP2 26.3.1", "known_error": "We have no test on bands as narrow as its holes', whose masses depend strongly on the functional, and whose real carriers often hop as small polarons, while in our tests the electrons' masses of 12 semiconductors were 8% off HSE06's."}, "notes": ["A carrier's mass is the harmonic mean over directions.", "The distance to the next band is the least at one k-point, among the states within 0.1 eV of the edge.", "Coordinates of k are in the reciprocal axes of the conventional cell.", "The remaining notes are on the crystal's structure and ground state.", "The gap in r²SCAN+rVV10 is typically 20 to 30% too narrow, by our tests."], "caution": "Some of these results are doubtful; see the notes after them.", "structure": {"cell": {"a": 6.482, "b": 6.881, "c": 10.441, "alpha": 72.65, "beta": 74.22, "gamma": 69.58}, "sites": [["Rb", "2i", 0.2261, 0.2651, 0.0945], ["Rb", "2i", 0.2684, 0.0037, 0.6987], ["Li", "2i", 0.1547, 0.5691, 0.5586], ["P", "2i", 0.3596, 0.6418, 0.2666], ["S", "2i", 0.2369, 0.8649, 0.3831], ["S", "2i", 0.2454, 0.7652, 0.0874], ["S", "2i", 0.2552, 0.377, 0.3762], ["S", "2i", 0.2956, 0.4516, 0.7678]], "relaxed_in": "r²SCAN+rVV10", "starting_structure": "a guess, made by putting other elements into another crystal's structure, and relaxing or resizing it with learned potentials"}, "values": {"electron_mass_mₑ": 1.5, "electron_masses_by_direction_mₑ": {"along b": 0.58, "at 4° from [10−1]": 5.4, "at 28° from [1−11]": 7.7}, "electron_density_of_states_mass_mₑ": 4.0, "effective_density_of_conduction_states_at_300_K_per_cm3": 2e+20, "conduction_bottom_at": "near k = (0.33, 0, 0)", "distance_to_the_next_conduction_band_eV": 0.01, "hole_mass_mₑ": 3.7, "hole_masses_by_direction_mₑ": {"at 7° from a": 2.3, "at 4° from the normal to the ac plane": 4.2, "at 19° from the normal to the ab plane": 7.4}, "hole_density_of_states_mass_mₑ": 6.1, "effective_density_of_valence_states_at_300_K_per_cm3": 3.8e+20, "valence_top_at": "near k = (0.06, −0.03, 0.18)", "distance_to_the_next_valence_band_eV": 0.01}, "ground_state": {"method": "r²SCAN+rVV10", "program": "dft", "energy_above_hull_meV_per_atom": 14, "magnetic_order": "none"}, "notes_on_the_results": {"notes": ["HSE06 puts the conduction bottom at Γ, so the electrons' masses may differ from these.", "HSE06 puts the valence top at Γ, so the holes' masses may differ from these.", "The remaining notes are on the crystal's structure and ground state.", "The crystal lies 14 meV per atom above another structure of this formula, one from our own calculations in space group C2/c."]}, "run_times": {"this_property": ["r²SCAN+rVV10 single point with band energies, 5 runs (16 atoms, 24 k-points): from 6 s (bands at 74 k-points) to 20 s (bands at 320 k-points) on 16 vCPUs, summing to 73 s.", "r²SCAN+rVV10 single point with band energies (16 atoms, 24 k-points, bands at 2 k-points): 12 s on 4 vCPUs (Intel Xeon).", "BoltzTraP2, band interpolation and Boltzmann transport (16 atoms, 8 bands, 596 irreducible k-points): 12 s on 4 vCPUs (AMD EPYC).", "Together these used 21 vCPU-minutes."]}}